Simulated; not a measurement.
{"title": "Diffusion of Zn through MoSi₂, as an interstitial", "series": ["Guests in MoSi₂, between the sites", "Zn in silicides, between the sites"], "method": "Plane-wave PAW DFT in our DFT code, in a neutral periodic cell of the ideal crystal, of fixed size, at 0 K, with no zero-point energy or spin–orbit coupling. The learned potential PET-OMat-S 1.0 proposed starting structures, and gives none of the values. r²SCAN relaxed them with quicker settings: a 2×2×2 k-mesh, a smearing of 0.2 eV, coarser grids, larger cores for a host's late metals, and plane waves that fade out around 390 eV. r²SCAN's energies are single points at those structures, on a 5×5×5 mesh (interpolated from a coarser one) with that cutoff at 450 eV and a search for lower electronic and magnetic states, and are extrapolated from a smearing of 0.1 eV to none. PBEsol, RPBE and optB86b-vdW gave single points on the coarse mesh, with spin only where r²SCAN has moments and with those structures stretched to each one's own lattice, and take r²SCAN's correction for the mesh.", "search": "The potential found 6 forms and tried 48 paths between them. r²SCAN then made 9 relaxations, screened the saddles that could matter by single points, and made 4 climbing-image elastic bands, from bent starts. No saddle's vibrations were calculated. The search lets the guest push out a host atom that stays near, but adds no other defect to the ideal crystal. This is diffusion through the perfect lattice, while in a real film grain boundaries are often much faster.", "definitions": "The migration barrier is the highest saddle of the lowest path found on which the guest can travel without end, over the defect's lowest form. The highest saddle over the guest's own element is the solution energy plus the barrier. The guest comes from hexagonal close-packed Zn. A relaxation volume is by how much the defect would swell the crystal at a fixed shape (which the bulk modulus also assumes), and directions are on the conventional cell's three axes.", "known_errors": "Interstitials' barriers in compounds haven't been checked against measurements. In tests, a final mesh 1.6 times as dense moved 9 barriers by 0.01 eV on average (0.4% of their size, and 0.03 eV at most), and 21 vacancies' formation energies by 0.03 eV on average (1.4% of their size, and 0.13 eV at most). Cells of twice the size moved 14 barriers by 0.09 eV on average (3.0% of their size, and 0.39 eV at most), and 12 vacancies' formation energies by 0.07 eV on average (2.3% of their size, and 0.29 eV at most). VASP in our DFT code's place moved 7 barriers by 0.01 eV on average (0.3% of their size, and 0.02 eV at most), and 4 vacancies' formation energies by 0.01 eV on average (0.3% of their size, and 0.02 eV at most). The search can miss a lower path or form. Of 53 routes that a test searched again, twice as hard and with other potentials, 4 ended with a saddle or a resting form over 0.1 eV lower, and 2 with one that much higher, by up to 23% of the barrier. ", "host": {"name": "MoSi₂", "structure": "tetragonal MoSi₂ type", "space_group": "I4/mmm (139)", "r²SCAN lattice constants, Å": [3.202, 3.202, 7.819], "r²SCAN bulk modulus, GPa": 219, "supercell": "192 sites, at least 15.01 Å from their images", "formation energy, eV per atom": {"r²SCAN": -0.47, "PBEsol": -0.6, "RPBE": -0.46, "optB86b-vdW": -0.46}, "r²SCAN mean Bader charges, e": {"Mo": 0.15, "Si": -0.08}, "r²SCAN chemical potentials, in eV from the pure elements'": {"Mo-rich": {"Mo": 0.0, "Si": -0.71}, "Si-rich": {"Mo": -1.41, "Si": 0.0}}}, "values": {"migration barrier, eV": {"r²SCAN": 2.4, "PBEsol": 2.47, "RPBE": 2.23, "optB86b-vdW": 2.31}, "solution energy, eV": {"r²SCAN": 4.66, "PBEsol": 4.64, "RPBE": 4.69, "optB86b-vdW": 4.51}, "highest saddle over the guest's own element, eV": {"r²SCAN": 7.06, "PBEsol": 7.11, "RPBE": 6.93, "optB86b-vdW": 6.82}, "directions": "That barrier is for travel within the (0 0 1) plane or any equivalent.", "migration barrier in all three dimensions, eV": {"r²SCAN": 3.3, "PBEsol": 3.36, "RPBE": 3.04, "optB86b-vdW": 3.09}, "agreement": "r²SCAN, PBEsol, RPBE and optB86b-vdW put the migration barrier from 2.23 to 2.47 eV, a spread of 10% of r²SCAN's value."}, "rates": {"about": "Each is log₁₀ of a rate in s⁻¹, as ν exp(−E/kT) with that functional's energy. ν is 6.2 THz, the frequency in a sine-shaped well of the limiting hop's r²SCAN height, length and mass. That leaves out the entropy and the number of equivalent hops, which can add two or more decades, and an error of 0.1 eV is 0.75 decades at 400 °C.", "one interstitial's passages over the highest saddle": {"100 °C": {"r²SCAN": -19.6, "PBEsol": -20.6, "RPBE": -17.4, "optB86b-vdW": -18.4}, "400 °C": {"r²SCAN": -5.1, "PBEsol": -5.7, "RPBE": -3.9, "optB86b-vdW": -4.5}, "800 °C": {"r²SCAN": 1.5, "PBEsol": 1.2, "RPBE": 2.3, "optB86b-vdW": 2.0}}}, "the lowest form, in r²SCAN": {"form": "The guest lies off the sites, 1.73 Å from the nearest.", "guest's nearest atoms' distances, Å": {"Si": [2.15, 2.15, 2.15, 2.15], "Mo": [2.57, 2.57, 2.57, 2.57]}, "guest's Bader charge, e": -1.28, "guest's Bader volume, Å³": 13.3, "guest's moment, μB": 0.0, "relaxation volume, Å³": 18.9, "atoms around the guest (x y z from it, Å)": "Si 2.02 0.00 -0.72; Si 0.00 -2.02 0.72; Si -2.02 0.00 -0.72; Si 0.00 2.02 0.72; Mo 0.00 -1.65 -1.97; Mo -1.65 0.00 1.97; Mo 0.00 1.65 -1.97; Mo 1.65 0.00 1.97"}, "the highest saddle, in r²SCAN": {"on a hop in which": "the guest moves 1.81 Å and an atom of Si moves 1.76 Å", "guest's nearest atoms' distances, Å": {"Si": [2.12, 2.12, 2.28, 2.34], "Mo": [2.4, 2.59, 2.59]}, "guest's moment, μB": 0.0, "relaxation volume, Å³": 24.3, "atoms around the guest (x y z from it, Å)": "Si -0.42 -1.82 -1.00; Si 1.40 1.59 -0.07; Si -2.22 0.22 0.48; Si -0.65 2.00 -1.02; Mo -0.44 -1.50 1.82; Mo 1.28 0.23 -2.24; Mo -0.39 1.88 1.74; Mo -1.98 0.21 -2.18; Si 1.24 0.19 2.91; Si 2.80 -1.36 -0.89; Si 1.27 -2.97 0.47"}, "path": {"about": "Energies here are r²SCAN's with the quicker settings, over form A, which is the lowest with the final ones. These hops can be repeated without end, and each round advances the guest by 3.2 Å along [0 1 0] on average.", "forms": {"A": {"energy, eV": 0.0, "form": "The guest lies off the sites, 1.73 Å from the nearest."}, "B": {"energy, eV": 0.5, "form": "The guest is on a site of Si, 0.5 Å from its centre. An atom of Si lies off the sites, 2.16 Å from the guest."}}, "hops": [{"from": "A", "to": "B", "in which": "the guest moves 1.81 Å and an atom of Si moves 1.76 Å", "top, eV": 2.39}, {"from": "B", "to": "A", "in which": "the guest moves 1.81 Å and an atom of Si moves 1.76 Å", "top, eV": 2.39}]}, "run_times": ["r²SCAN relaxation of the perfect supercell, in our DFT code (192 atoms): 129 s on 16 vCPUs (AMD EPYC).", "r²SCAN single points at the full cutoff, on the fine mesh with a search for lower electronic states, and on the coarse mesh, in our DFT code, 4 runs (192 to 193 atoms): 615 to 999 s each on 32 vCPUs (AMD EPYC, Intel Xeon).", "single points in PBEsol, RPBE, optB86b-vdW, in our DFT code, 2 runs (192 to 193 atoms): 216 to 2,156 s each on 8 vCPUs (AMD EPYC, Intel Xeon).", "relaxations of a reference crystal or molecule in each functional, in our DFT code, 8 runs (1 to 8 atoms): 5 to 59 s each on 8 vCPUs (AMD EPYC).", "a search for forms and paths with the learned potential PET-OMat-S 1.0, which only proposes structures (193 atoms): 821 s on 8 vCPUs (Intel Xeon).", "a stretch of the search for the lowest path, which is many r²SCAN relaxations and elastic bands, in our DFT code, 2 runs (193 atoms): 1,371 to 2,839 s each on 16 vCPUs (AMD EPYC, AMD EPYC 9755)."]}